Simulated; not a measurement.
{"formula": "Ba3Si4As6", "space_group": "P2_1/m", "property": "effective masses", "method": {"name": "r²SCAN+rVV10 without spin–orbit coupling or phonons, as the bare bands' conductivity masses, averaged over each edge's carriers at 300 K", "program": "The DFT code and BoltzTraP2 26.3.1", "known_error": "In our tests against HSE06 with spin–orbit coupling, r²SCAN's mean masses were 8% off for the electrons of 12 semiconductors and 13% off for the holes of nine, which were mostly too light."}, "notes": ["A carrier's mass is the harmonic mean over directions.", "The distance to the next band is the least at one k-point, among the states within 0.1 eV of the edge.", "Coordinates of k are in the reciprocal axes of the conventional cell."], "caution": "The crystal's structure or ground state is in some doubt; see the notes after the results.", "structure": {"cell": {"a": 7.801, "b": 7.439, "c": 11.857, "beta": 99.47}, "sites": [["Ba", "2e", 0.0029, 0.25, 0.0123], ["Ba", "2e", 0.4128, 0.25, 0.6491], ["Ba", "2e", 0.908, 0.25, 0.6371], ["Si", "2e", 0.3219, 0.25, 0.2979], ["Si", "2e", 0.8273, 0.25, 0.2984], ["Si", "4f", 0.4779, 0.5802, 0.9128], ["As", "2e", 0.1055, 0.25, 0.4185], ["As", "2e", 0.6035, 0.25, 0.4173], ["As", "4f", 0.2006, 0.0056, 0.8193], ["As", "4f", 0.2909, 0.5054, 0.1803]], "relaxed_in": "r²SCAN+rVV10", "starting_structure": "a guess, made by putting other elements into another crystal's structure, and relaxing or resizing it with learned potentials"}, "values": {"electron_mass_mₑ": 0.4, "electron_masses_by_direction_mₑ": {"along a": 0.16, "normal to the ab plane": 1.3, "along b": 2.8}, "electron_density_of_states_mass_mₑ": 0.89, "effective_density_of_conduction_states_at_300_K_per_cm3": 2.1e+19, "conduction_bottom_at": "zone-boundary point k = (0, 0, 0.5)", "distance_to_the_next_conduction_band_eV": 0.07, "hole_mass_mₑ": 0.62, "hole_masses_by_direction_mₑ": {"along b": 0.38, "at 8° from [10−1]": 0.77, "at 22° from the normal to the bc plane": 1.1}, "hole_density_of_states_mass_mₑ": 0.68, "effective_density_of_valence_states_at_300_K_per_cm3": 1.4e+19, "valence_top_at": "zone-boundary point k = (0, 0, 0.5)", "distance_to_the_next_valence_band_eV": 0.1}, "ground_state": {"method": "r²SCAN+rVV10", "program": "dft", "energy_above_hull_meV_per_atom": 0, "magnetic_order": "none"}, "notes_on_the_results": {"notes": ["The remaining notes are on the crystal's structure and ground state.", "At its size, the gap in r²SCAN+rVV10 is typically 20 to 40% too narrow, by our tests, and can be under half the real one."]}, "run_times": {"this_property": ["r²SCAN+rVV10 single point with band energies, 6 runs (26 atoms, 36 k-points): from 11 s (bands at 32 k-points) to 2.7 min (bands at 320 k-points) on 16 vCPUs, summing to 6.4 min.", "BoltzTraP2, band interpolation and Boltzmann transport (26 atoms, 5 bands, 690 irreducible k-points): 15 s on 4 vCPUs (Intel Xeon).", "Together these used 1.7 vCPU-hours."]}}